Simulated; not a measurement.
{"formula": "NiGaSi", "space_group": "P4/nmm", "property": "orbital make-up of the electronic states", "method": {"name": "r²SCAN, with Löwdin's projections of the states", "program": "our DFT code", "known_error": "In our tests on 61 crystals, our DFT code and VASP agreed within 0.05 eV on a centre and 1 point on a share nine times in ten, but another choice of orbitals often changes a share by 10 to 60% of itself, and typically moves a centre by 0.1 eV, or by 0.3 for an early metal's d and 0.7 for a metal's p."}, "notes": ["Our DFT code projects the states on free atoms' orbitals, made orthogonal by Löwdin's method, and our own script averages over energy, so counts and shares are approximate.", "A shell's centre is the mean energy of the middle 80% of its filled states, over all its element's atoms, and its marks are the means around their 10% and 90% points. Its count includes its share of the bonds, so a formally empty shell has one too.", "Energies are from the Fermi level, and states are counted down to −12 eV, or −17 for Ga 4s, Ga 4p and Si 3p. A shell may have gaps between its marks, so its centre is a mean and needn't be a level. Weight in a distant band can pull a mark far out, and the centre too.", "Densities of states are of both spins, and are converged to about 5%, except beside narrow peaks and in dips. Those at the Fermi level are averaged over about 0.1 eV, so beside a steep edge they take in its tail.", "The rest of the states lies in shells that aren't named, such as most elements' outer s, or in no orbital, as between the atoms. Most metals' empty p shells aren't projected on, so their neighbours' counts and shares take in part of that weight."], "values": {"filled_shells": {"Ni 3d": {"electrons_per_atom": 8.9, "centre_eV": -2.87, "lower_mark_eV": -4.6, "upper_mark_eV": -1.5}, "Ga 4s": {"electrons_per_atom": 1.1, "centre_eV": -7.07, "lower_mark_eV": -10.4, "upper_mark_eV": -3.0}, "Ga 4p": {"electrons_per_atom": 2.2, "centre_eV": -4.1, "lower_mark_eV": -9.5, "upper_mark_eV": -0.7}, "Si 3p": {"electrons_per_atom": 2.8, "centre_eV": -4.53, "lower_mark_eV": -9.1, "upper_mark_eV": -1.0}}, "states_at_the_fermi_level_per_eV_per_atom": 0.3, "mean_states_per_eV_per_atom_in_ranges_from_the_fermi_level": {"−1.5 to 0 eV": 0.43, "−0.3 to 0 eV": 0.31, "0 to 0.3 eV": 0.27, "0 to 1.5 eV": 0.24}, "shares_at_the_fermi_level_percent": {"Ga 4p": 32, "Si 3p": 28, "Ni 3d": 24, "Ga 4s": 3, "the rest": 12}, "states_at_the_fermi_level_per_eV_per_atom_of_its_element": {"Ni 3d": 0.22, "Ga 4s": 0.027, "Ga 4p": 0.29, "Si 3p": 0.25}}, "structure": {"origin_choice": 2, "cell": {"a": 3.866, "c": 5.54}, "sites": [["Ni", "2c", 0.25, 0.25, 0.2748], ["Ga", "2a", 0.75, 0.25, 0], ["Si", "2b", 0.75, 0.25, 0.5]], "relaxed_in": "r²SCAN", "starting_structure": "a guess, made by putting other elements into another crystal's structure, and relaxing or resizing it with learned potentials"}, "ground_state": {"method": "r²SCAN", "program": "our DFT code", "energy_above_hull_meV_per_atom": 0, "magnetic_order": "none"}, "notes_on_the_results": {"notes": ["Within 1.5 eV of the Fermi level the density of states, per eV and atom and averaged over about 0.1 eV, is highest (0.67) at the lower end of that range. Within 1.5 eV of the Fermi level it is lowest (0.20) at +0.65 eV."]}, "run_times": {"this_property": ["Our DFT code, r²SCAN single point with density of states (6 atoms, 567 k-points, 3,468-point k-mesh for the density of states): 24 s on 4 vCPUs (AMD EPYC)."]}}